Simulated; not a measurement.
{"series": "Adsorption of single atoms on a free monolayer of WSe₂", "what_changes": "the element", "about": "These values are gathered from the members' own records, and the series may have further members that aren't given here. A pair of members is compared in the methods that have both. The methods disagree on it if two put it in opposite orders, each by more than any stated margin, and it's otherwise too close to tell if one is within that margin. Signs are counted likewise. A percentage is null where the mean size is within the margin. Agreement between methods doesn't show that they're right.", "quantities": [{"quantity": "adsorption energy, in eV", "methods_and_checks": ["Plane-wave PAW DFT, with one adsorbate in a periodic slab's cell. A learned potential proposed the poses, r²SCAN+rVV10 relaxed the best, and the other functionals took its lowest structure, which they relaxed again on metals and left as it was elsewhere, so another form may be lower in them. Each value is for the lowest structure found in which the adsorbate stays whole, counted from the clean slab and the free adsorbate, and is negative for binding. A member that reacted in every start, or in effect in its lowest structure, is missing. Reactions weren't searched for and no barrier was calculated, so a member with no remark on a lower product may be only metastable too. Members can also differ in their cell, as each one's coverage shows, and unlike surfaces in their slab's thickness and in how fully they're ended."], "members": [{"member": "H", "note": "0.7 per nm²; H bonded to the surface's W at 1.85 Å, reaching below the outermost atoms; its class is unchecked against measurements", "r²SCAN+rVV10": -0.93, "rev-vdW-DF2": -1.02, "RPBE-D3": -0.88, "HSE06-D3": -0.92, "ωB97M-V": -1.01}, {"member": "O", "note": "0.7 per nm²; O bonded to the surface's W at 1.99 Å, reaching below the outermost atoms; its class is unchecked against measurements", "r²SCAN+rVV10": -3.16, "rev-vdW-DF2": -3.51, "RPBE-D3": -2.66, "HSE06-D3": -2.73, "ωB97M-V": -2.88}, {"member": "F", "note": "0.7 per nm²; F bonded to the surface's Se at 2.01 Å; its class is unchecked against measurements", "r²SCAN+rVV10": -1.52, "rev-vdW-DF2": -1.89, "RPBE-D3": -1.63, "HSE06-D3": -1.27, "ωB97M-V": -1.15}, {"member": "Cl", "note": "0.7 per nm²; Cl bonded to the surface's Se at 2.57 Å; its class is unchecked against measurements", "r²SCAN+rVV10": -0.98, "rev-vdW-DF2": -1.12, "RPBE-D3": -1.03, "HSE06-D3": -0.95, "ωB97M-V": -0.6}], "agreement": {"margin": 0.05, "all methods": {"on_each_member's_sign": {"agree": 4, "disagree": 0}, "on_each_pair's_order": {"agree": 5, "disagree": 1}}, "rev-vdW-DF2 against r²SCAN+rVV10": {"on_each_member's_sign": {"agree": 4, "disagree": 0}, "on_each_pair's_order": {"agree": 5, "disagree": 0, "too_close_to_tell": 1}, "mean_difference": -0.237, "mean_absolute_difference_as_percent_of_the_mean_size": 14.4, "mean_absolute_difference_in_changes_between_members_as_percent_of_their_mean_size": 14.5}, "RPBE-D3 against r²SCAN+rVV10": {"on_each_member's_sign": {"agree": 4, "disagree": 0}, "on_each_pair's_order": {"agree": 5, "disagree": 0, "too_close_to_tell": 1}, "mean_difference": 0.0975, "mean_absolute_difference_as_percent_of_the_mean_size": 10.8, "mean_absolute_difference_in_changes_between_members_as_percent_of_their_mean_size": 26.7}, "HSE06-D3 against r²SCAN+rVV10": {"on_each_member's_sign": {"agree": 4, "disagree": 0}, "on_each_pair's_order": {"agree": 5, "disagree": 0, "too_close_to_tell": 1}, "mean_difference": 0.18, "mean_absolute_difference_as_percent_of_the_mean_size": 10.9, "mean_absolute_difference_in_changes_between_members_as_percent_of_their_mean_size": 20.5}, "ωB97M-V against r²SCAN+rVV10": {"on_each_member's_sign": {"agree": 4, "disagree": 0}, "on_each_pair's_order": {"agree": 5, "disagree": 0, "too_close_to_tell": 1}, "mean_difference": 0.238, "mean_absolute_difference_as_percent_of_the_mean_size": 16.8, "mean_absolute_difference_in_changes_between_members_as_percent_of_their_mean_size": 20.3}}}]}